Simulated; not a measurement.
{"reaction": "Ru(CH3)Cl3 + Al(CH3)3 → Ru(CH3)2Cl2 + Al(CH3)2Cl", "what": "Exchange of ligands in the gas: Cl on Ru changes places with CH3 on the Al of Al(CH3)3.", "about": "One reaction of two uncharged molecules in the gas. The first is a precursor for atomic layer or chemical vapour deposition, a fragment of one or the product of its earlier exchanges, and the other a co-reactant, etchant, by-product or radical that it may meet. Such reactions run where doses overlap, and are only analogues of those on a surface. The reaction was listed by rule, so the same pair may react faster in another way, and its molecules may never have been made. Each is taken as a monomer, though some, such as BH3 and many of Al's, dimerise. Formulas show which atoms are joined, and no multiple bonds.", "method": {"program": "PySCF 2.15.1, in Gaussian basis sets with density fitting. Elements beyond Kr have scalar-relativistic core potentials, and lighter ones no relativity.", "search": "The learned potential OrbMol-v2 searched each molecule's shapes, conformers and spins. It sought the path from random guesses with the bonds half made, and by drawing the free molecules together, and followed each saddle down on both sides. Isomers of one complex are taken to interconvert freely.", "structures": "The lowest few forms of each molecule and the lowest path's saddles were relaxed in ωB97X-D3(BJ), in def2-TZVP with def2-SVP on C and H. So were that path's intermediates, and the reactants' complex and the deepest one where the potential binds them by over 34 kJ/mol, in one whole spin. That functional also gave the harmonic vibrations (by finite differences), the dipoles, the Mayer bond orders and the Hirshfeld charges, whose free atoms are spherical, spin-restricted Hartree–Fock ones. A structure that is marked as repeated is ωB97X-V's instead, as are its vibrations.", "energies": "Single points on those structures in def2-TZVPD, with no counterpoise correction. ωB97M-V is the main method, and each molecule has the spin that is lowest in it. Open shells are unrestricted, and so is a singlet saddle, pair's complex or molecule with a partly filled d shell, where ωB97X-D3(BJ) finds that lower. Those states were tested for stability only in that functional, from which the others start. The d⁰ molecules of Cr, Ru and Os were tested too, unless a doubt says otherwise, but are taken as open shells only where all four functionals prefer that by 8 kJ/mol or more, since exact exchange favours it. Other singlet molecules are restricted and untested. r²SCAN has no exact exchange, and usually puts barriers too low. Spin–orbit coupling is left out, but for the levels of free O, OH and halogen atoms, which are from separate first-order PBE0 runs in our DFT code.", "CCSD(T)": "On restricted Hartree–Fock orbitals with a frozen core, in def2-TZVPP, plus MP2's change on going to def2-QZVPP. It isn't extrapolated to a complete basis. Transition metals' outer s and p shells, and the d shells of Ga to Br and In to I, are correlated in these valence bases with no counterpoise correction, which overbinds their saddles and complexes (by up to 26 kJ/mol, or 39%, in a few tests in MP2).", "thermal_terms": "Ideal gases at 1 bar, of rigid rotors with unscaled harmonic vibrations, each in one conformer. The entropy of modes under about 100 cm⁻¹ is damped by Grimme's formula. All the methods share these terms.", "rates": "Transition-state theory from the free reactants over each saddle, with Eckart's tunnelling. That is in series with their meeting, as hard spheres 5 Å across, and with the products' parting, by detailed balance with such a meeting (or for a single product, with its falling apart at kT/h). They're forward rates, in the limit of high pressure, with any complex in a steady state. An error of 10 kJ/mol changes one eightfold at 300 °C. The shared entropies' error can be tenfold too, and isn't in the spread."}, "known_errors": ["Against measurements on small molecules, ωB97M-V missed three of our five marks. Its reaction enthalpies are off by 7 kJ/mol on average (8%) in 27 cases with no transition metal, which passed, and by 20 (24%) in 14 with one, which missed. Its 16 rates of abstraction are off threefold on average, which passed. Its 12 other rates are off twentyfold, and their changes between like cases by 106%, which missed. The worst are its only two of transition metals: Ti(NMe2)4 with NH3 is ten million times too slow, for no known reason, and Fe(CO)4 with H2, which changes spin, 20,000 times too fast. Its 20 activation energies are off by 7 kJ/mol (42%), which missed. In that order CCSD(T), which lacks that Ti case, is off by 6%, 16%, elevenfold, eightfold and 21%. Four more cases have no calculated rate. Nearly all the rates are of silanes and germanes, and none is of Mo, W, Ru, Rh or Ir, nor of an exchange between centres, a silylation, an addition to an oxo or a transfer of O.", "In 47 random cases with a rate, most of them small, a separate search from other random starts gave one over ten times higher in 1 (2%), by 300,000 times, and over ten times lower in 2.", "DFT refines only the potential's lowest saddle for a stage, unless that fails. "], "molecules": {"Ru(CH3)Cl3": {"spin": "singlet", "other_spins_over_it_kJ_mol": {"triplet": {"ωB97M-V": 8.7, "PW6B95-D3(BJ)": 6.1, "PBE0-D3(BJ)": 0.0, "r²SCAN-D4": -2.9}}, "reacting_bonds": ["Ru–Cl 2.17 Å, order 1.06"], "charges_e": ["Ru +0.51"], "dipole_D": 2.28, "symmetry_number": 3}, "Al(CH3)3": {"spin": "singlet", "reacting_bonds": ["Al–C 1.96 Å, order 1.05"], "dipole_D": 0.01, "symmetry_number": 6}, "Ru(CH3)2Cl2": {"spin": "triplet", "other_spins_over_it_kJ_mol": {"singlet": {"ωB97M-V": 11.4, "PW6B95-D3(BJ)": 13.0, "PBE0-D3(BJ)": 19.0, "r²SCAN-D4": 21.0}}, "reacting_bonds": ["Ru–C 2.01 Å, order 1.08"], "charges_e": ["Ru +0.53"], "dipole_D": 1.45, "symmetry_number": 2}, "Al(CH3)2Cl": {"spin": "singlet", "reacting_bonds": ["Al–Cl 2.11 Å, order 1.14"], "charges_e": ["Al +0.58"], "dipole_D": 2.18, "symmetry_number": 2}}, "reaction_enthalpy_at_298_K_kJ_mol": {"ωB97M-V": -123.4, "PW6B95-D3(BJ)": -119.6, "PBE0-D3(BJ)": -127.0, "r²SCAN-D4": -126.7, "CCSD(T)": -136.2, "range": "16.6 kJ/mol, 13% of their mean size", "signs": "agree"}, "of_which_zero_point_kJ_mol": 4.8, "reaction_entropy_at_298_K_J_mol_K": 17.3, "ωB97M-V_reaction_free_energy_at_1_bar_kJ_mol": {"100 °C": -130.1, "200 °C": -132.0, "300 °C": -134.0, "400 °C": -135.9}, "paths": [{"whole_spin": "singlet", "tries": 64, "path": "The lowest found. A lower one may exist.", "stages": [{"repeated": "So it was repeated in ωB97X-V, which gave any structure and vibrations here.", "no_barrier": "On the potential the free reactants can fall together into the products' complex with no barrier. ωB97X-V single points at 22 places on that approach, from +1 to -127 kJ/mol over those molecules in their lowest spins (with the zero of the first run), show none over 4 kJ/mol, though one between two of them wouldn't show, and that functional and basis tend to bind more than ωB97M-V does."}], "lowest_complexes_found": [{"what": "the products' complex", "enthalpy_over_the_free_reactants_at_298_K_kJ_mol": {"ωB97M-V": -210.3, "PW6B95-D3(BJ)": -205.2, "PBE0-D3(BJ)": -203.5, "r²SCAN-D4": -196.7, "range": "13.6 kJ/mol, 7% of their mean size", "signs": "agree"}, "entropy_at_298_K_J_mol_K": -185.0, "parting": ["Ru–Cl 2.49 Å, order 0.51", "Al–C 3.90 Å, order 0.00"], "forming": ["Ru–C 1.98 Å, order 1.14", "Al–Cl 2.23 Å, order 0.69"], "other_bonds_between_the_two": ["Cl–Al 2.33 Å, order 0.52"], "charge_on_the_first_reactants_atoms_e": -0.03}]}, {"whole_spin": "triplet", "tries": 192, "path": "The lowest that one search found. A lower one may exist.", "another_search": "Those tries were in two searches, of which the other gave a path that DFT didn't confirm whole.", "stages": [{"no_barrier": "On the potential the free reactants can fall together into the products' complex with no barrier. ωB97X-D3(BJ) single points at 24 places on that approach, from -6 to -133 kJ/mol over those molecules in their lowest spins, show none over 4 kJ/mol, though one between two of them wouldn't show, and that functional and basis tend to bind more than ωB97M-V does."}]}], "rates": {"whole_spin": "singlet", "no_saddle": "The methods enter only by the reaction's free energy, so their agreement says nothing of the rate's error.", "°C": [100, 200, 300, 400], "log10_rate_constant_cm3_per_molecule_and_s": {"hard spheres": [-9.5, -9.5, -9.4, -9.4]}, "ωB97M-V_log10_chance_per_collision": [0.0, 0.0, 0.0, 0.0], "ωB97M-V_limited_at_300_°C_by": "the reactants' meeting, so this is only a ceiling, and the need to line up can make the real rate far lower"}, "doubts": ["Some of these results are doubtful; see the notes after them."], "notes_on_the_results": {"doubts": ["Ru(CH3)Cl3 is lower as a triplet in r²SCAN-D4 (3 kJ/mol), but every method's values are for the singlet.", "The rate is the singlet path's, which the products in their lowest spins can reach only by a change of spin. That crossing wasn't calculated, and can make it far slower, unless they can first form in that spin at little cost."]}, "run_times": ["search over shapes, conformers and spins, with the learned potential OrbMol-v2, 4 runs (8 to 13 atoms): 26 to 46 s each on 4 vCPUs (AMD EPYC).", "ωB97X-D3(BJ) relaxations and vibrations, and single points in four functionals, in PySCF (8 atoms): 4,466 s on 16 vCPUs (AMD EPYC).", "ωB97X-D3(BJ) relaxations and vibrations, and single points in four functionals, in PySCF, 2 runs (10 to 13 atoms): 141 to 320 s each on 4 vCPUs (AMD EPYC).", "ωB97X-D3(BJ) relaxations and vibrations, and single points in four functionals, in PySCF (11 atoms): 701 s on 8 vCPUs (AMD EPYC).", "search for a reaction's path, with the learned potential OrbMol-v2, 3 runs (21 atoms): 634 to 1,490 s each on 16 vCPUs (AMD EPYC).", "ωB97X-D3(BJ) single points along a path, and a saddle search from its top, in PySCF, 2 runs (21 atoms): 13,050 to 14,443 s each on 16 vCPUs (AMD EPYC).", "ωB97X-V single points along a path, in PySCF (21 atoms): 4,239 s on 32 vCPUs (Intel Xeon).", "ωB97X-D3(BJ) relaxation of a complex, its vibrations, and single points in four functionals, in PySCF (21 atoms): 1,716 s on 16 vCPUs (AMD EPYC).", "ωB97X-V single points along a path, and a saddle search from its top, in PySCF (21 atoms): 16,908 s on 32 vCPUs (Intel Xeon).", "ωB97X-D3(BJ) saddle search and vibrations, and single points in four functionals, in PySCF (21 atoms): 2,956 s on 16 vCPUs (AMD EPYC).", "ωB97X-D3(BJ) single points along a path, in PySCF (21 atoms): 4,730 s on 16 vCPUs (Intel Xeon).", "CCSD(T) in a triple-zeta basis, and MP2 in that and a quadruple-zeta one, in PySCF, 3 runs (8 to 13 atoms): 167 to 595 s each on 8 vCPUs (AMD EPYC).", "CCSD(T) in a triple-zeta basis, and MP2 in that and a quadruple-zeta one, in PySCF (11 atoms): 6,032 s on 16 vCPUs (AMD EPYC)."]}